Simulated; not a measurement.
{"formula": "FrKSb3", "space_group": "Fmmm", "property": "orbital make-up of the electronic states", "method": {"name": "r²SCAN+rVV10, with Löwdin's projections of the states", "program": "our DFT code", "known_error": "In our tests on 61 crystals, our DFT code and VASP agreed within 0.05 eV on a centre and 1 point on a share nine times in ten, but another choice of orbitals often changes a share by 10 to 60% of itself, and typically moves a centre by 0.1 eV, or by 0.3 for an early metal's d and 0.7 for a metal's p."}, "notes": ["Our DFT code projects the states on free atoms' orbitals, made orthogonal by Löwdin's method, and our own script averages over energy, so counts and shares are approximate.", "A shell's centre is the mean energy of the middle 80% of its filled states, over all its element's atoms, and its marks are the means around their 10% and 90% points. Its count includes its share of the bonds, so a formally empty shell has one too.", "Energies are from the Fermi level, and states are counted down to −17 eV. A shell may have gaps between its marks, so its centre is a mean and needn't be a level. Weight in a distant band can pull a mark far out, and the centre too.", "Densities of states are of both spins, and are converged to about 5%, except beside narrow peaks and in dips. Those at the Fermi level are averaged over about 0.1 eV, so beside a steep edge they take in its tail.", "The empty d shells of Fr and K aren't projected on, though those of Ca, Sr and Ba are. So the other atoms' figures take in part of that weight, and can read up to about a fifth higher than they would beside one of those three.", "The rest of the states lies in shells that aren't named, such as most elements' outer s, or in no orbital, as between the atoms. Most metals' empty p shells aren't projected on, so their neighbours' counts and shares take in part of that weight.", "These states are calculated without spin–orbit coupling, which would split Sb 5p.", "The remaining notes are on the crystal's structure and ground state.", "Nearly all the compounds of Fr from which the hull is built are copies of like elements' compounds, so a missing competing phase is likelier than usual."], "caution": "The crystal's structure or ground state is in some doubt; see the notes after the results.", "structure": {"cell": {"a": 9.024, "b": 10.897, "c": 17.782}, "sites": [["Fr", "8f", 0.25, 0.25, 0.25], ["K", "8h", 0, 0.2342, 0], ["Sb", "8i", 0, 0, 0.1503], ["Sb", "16n", 0.2259, 0, 0.4219]], "relaxed_in": "r²SCAN+rVV10", "starting_structure": "a guess, made by putting other elements into another crystal's structure, with its cell estimated from like compounds, by learned potentials and a fit to DFT's volumes"}, "values": {"filled_shells": {"K 3p": {"electrons_per_atom": 6.0, "centre_eV": -15.02, "lower_mark_eV": -15.1, "upper_mark_eV": -15.0}, "Sb 5s": {"electrons_per_atom": 1.7, "centre_eV": -9.34, "lower_mark_eV": -11.4, "upper_mark_eV": -5.4}, "Sb 5p": {"electrons_per_atom": 3.7, "centre_eV": -2.54, "lower_mark_eV": -6.5, "upper_mark_eV": -0.8}}, "states_at_the_fermi_level_per_eV_per_atom": 0.032, "mean_states_per_eV_per_atom_in_ranges_from_the_fermi_level": {"−1.5 to 0 eV": 0.27, "−0.3 to 0 eV": 0.043, "0 to 0.3 eV": 0.23, "0 to 1.5 eV": 0.41}, "shares_at_the_fermi_level_percent": {"Sb 5p": 79, "Sb 5s": 8, "the rest": 12}, "states_at_the_fermi_level_per_eV_per_atom_of_its_element": {"Sb 5s": 0.004, "Sb 5p": 0.042}}, "ground_state": {"method": "r²SCAN+rVV10", "program": "our DFT code", "energy_above_hull_meV_per_atom": 36, "magnetic_order": "none"}, "notes_on_the_results": {"notes": ["Within 1.5 eV of the Fermi level the density of states, per eV and atom and averaged over about 0.1 eV, is highest (0.99) at −0.75 eV. It stays above half of that from −0.93 to −0.58 eV. Unaveraged, it is under 0.002, as in a gap or a very light band, from about −1.61 to −1.11 eV.", "The remaining notes are on the crystal's structure and ground state.", "The ground state's bands, in r²SCAN+rVV10, touch or overlap only slightly, and that functional can close a real gap."]}, "run_times": {"this_property": ["Our DFT code, r²SCAN+rVV10 single point with density of states (10 atoms, 6×6×6 k-mesh, 10×10×10 k-mesh for the density of states): 35 s on 16 vCPUs (AMD EPYC)."]}}